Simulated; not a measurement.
{"formula": "Sr3Pt7Si2", "space_group": "R-3m", "property": "orbital make-up of the electronic states", "method": {"name": "r²SCAN, with Löwdin's projections of the states", "program": "our DFT code", "known_error": "In our tests on 61 crystals, our DFT code and VASP agreed within 0.05 eV on a centre and 1 point on a share nine times in ten, but another choice of orbitals often changes a share by 10 to 60% of itself, and typically moves a centre by 0.1 eV, or by 0.3 for an early metal's d and 0.7 for a metal's p."}, "notes": ["Our DFT code projects the states on free atoms' orbitals, made orthogonal by Löwdin's method, and our own script averages over energy, so counts and shares are approximate.", "A shell's centre is the mean energy of the middle 80% of its filled states, over all its element's atoms, and its marks are the means around their 10% and 90% points. Its count includes its share of the bonds, so a formally empty shell has one too.", "Energies are from the Fermi level, and states are counted down to −12 eV, or −17 for Si 3p. A shell may have gaps between its marks, so its centre is a mean and needn't be a level. Weight in a distant band can pull a mark far out, and the centre too.", "Densities of states are of both spins, and are converged to about 5%, except beside narrow peaks and in dips. Those at the Fermi level are averaged over about 0.1 eV, so beside a steep edge they take in its tail.", "The rest of the states lies in shells that aren't named, such as most elements' outer s, or in no orbital, as between the atoms. Most metals' empty p shells aren't projected on, so their neighbours' counts and shares take in part of that weight.", "The empty d shell of Sr is projected on for the shares, and not for the counts.", "The d shell of Sr is wide enough to take in part of the neighbours' states, so its weight at the Fermi level can be too high.", "These states are calculated without spin–orbit coupling, which would split Pt 5d."], "structure": {"cell": {"a": 5.667, "c": 24.589}, "sites": [["Sr", "3a", 0, 0, 0], ["Sr", "6c", 0, 0, 0.1426], ["Pt", "3b", 0, 0, 0.5], ["Pt", "18h", 0.1647, 0.8353, 0.4055], ["Si", "6c", 0, 0, 0.3313]], "relaxed_in": "r²SCAN", "starting_structure": "a guess, made by putting other elements into another crystal's structure, and relaxing or resizing it with learned potentials"}, "values": {"filled_shells": {"Pt 5d": {"electrons_per_atom": 9.1, "centre_eV": -3.7, "lower_mark_eV": -5.9, "upper_mark_eV": -1.8}, "Si 3p": {"electrons_per_atom": 2.9, "centre_eV": -5.12, "lower_mark_eV": -7.7, "upper_mark_eV": -0.9}}, "states_at_the_fermi_level_per_eV_per_atom": 0.33, "mean_states_per_eV_per_atom_in_ranges_from_the_fermi_level": {"−1.5 to 0 eV": 0.43, "−0.3 to 0 eV": 0.29, "0 to 0.3 eV": 0.36, "0 to 1.5 eV": 0.39}, "shares_at_the_fermi_level_percent": {"Pt 5d": 37, "Sr 4d": 20, "Si 3p": 15, "the rest": 28}, "states_at_the_fermi_level_per_eV_per_atom_of_its_element": {"Sr 4d": 0.26, "Pt 5d": 0.21, "Si 3p": 0.3}}, "ground_state": {"method": "r²SCAN", "program": "our DFT code", "energy_above_hull_meV_per_atom": 0, "magnetic_order": "none"}, "notes_on_the_results": {"notes": ["Within 1.5 eV of the Fermi level the density of states, per eV and atom and averaged over about 0.1 eV, is highest (0.61) at −1.35 eV. Within 1.5 eV of the Fermi level it is lowest (0.28) at −0.20 eV."]}, "run_times": {"this_property": ["Our DFT code, r²SCAN single point with density of states, 2 runs (12 atoms, 8×8×8 k-mesh, 14×14×14 k-mesh for the density of states): 39 to 41 s each on 16 vCPUs (AMD EPYC).", "Of these, the runs added for the analysis of the shells (methods run: r²SCAN) used 10 vCPU-minutes.", "Of these, the runs added for the analysis of the Fermi level (methods run: r²SCAN) used 11 vCPU-minutes.", "A calculation may also rest on runs that weren't added for it."]}}